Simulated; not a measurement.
{"series": "Adsorption of the compounds MCl3 on Ru(0001), with a quarter layer of O in hcp hollows (2×2)", "what_changes": "the central atom M", "about": "These values are gathered from the members' own records, and the series may have further members that aren't given here. A pair of members is compared in the methods that have both. The methods disagree on it if two put it in opposite orders, each by more than any stated margin, and it's otherwise too close to tell if one is within that margin. Signs are counted likewise. A percentage is null where the mean size is within the margin. Agreement between methods doesn't show that they're right.", "quantities": [{"quantity": "adsorption energy, in eV", "methods_and_checks": ["Plane-wave PAW DFT, with one adsorbate in a periodic slab's cell. A learned potential proposed the poses, r²SCAN+rVV10 relaxed the best, and the other functionals took its lowest structure, which they relaxed again on metals and left as it was elsewhere, so another form may be lower in them. Each value is for the lowest structure found in which the adsorbate stays whole, counted from the clean slab and the free adsorbate, and is negative for binding. A member that reacted in every start, or in effect in its lowest structure, is missing. Reactions weren't searched for and no barrier was calculated, so a member with no remark on a lower product may be only metastable too. Members can also differ in their cell, as each one's coverage shows, and unlike surfaces in their slab's thickness and in how fully they're ended."], "members": [{"member": "BCl3", "note": "1.0 per nm²; B bonded to the surface's Ru at 2.17 Å; the search also met a lower product of a reaction, at -2.85 eV in r²SCAN+rVV10; its class is unchecked against measurements", "r²SCAN+rVV10": -1.09, "rev-vdW-DF2": -0.88, "vdW-DF2": -0.08}, {"member": "AlCl3", "note": "1.0 per nm²; Al bonded to the surface's O at 1.79 Å; counted from the monomer, though its vapour can be largely dimers; its class is unchecked against measurements", "r²SCAN+rVV10": -2.55, "rev-vdW-DF2": -2.2, "vdW-DF2": -1.96}, {"member": "PCl3", "note": "1.0 per nm²; P bonded to the surface's Ru at 2.22 Å; the search also met a lower product of a reaction, at -4.30 eV in r²SCAN+rVV10; its class is unchecked against measurements", "r²SCAN+rVV10": -2.1, "rev-vdW-DF2": -1.76, "vdW-DF2": -1.11}, {"member": "GaCl3", "note": "1.0 per nm²; Cl bonded to the surface's Ru at 2.48 Å; counted from the monomer, though its vapour can be largely dimers; the search also met a lower product of a reaction, at -2.76 eV in r²SCAN+rVV10; its class is unchecked against measurements", "r²SCAN+rVV10": -2.11, "rev-vdW-DF2": -1.74, "vdW-DF2": -1.49}, {"member": "InCl3", "note": "1.0 per nm²; In bonded to the surface's Ru at 2.69 Å, with 2 In–Cl bonds much stretched; counted from the monomer, though its vapour can be largely dimers; the search also met a lower product of a reaction, at -3.35 eV in r²SCAN+rVV10; its class is unchecked against measurements; its own record has a doubt", "r²SCAN+rVV10": -3.17, "rev-vdW-DF2": -2.9}], "agreement": {"margin": 0.05, "all methods": {"on_each_member's_sign": {"agree": 5, "disagree": 0}, "on_each_pair's_order": {"agree": 9, "disagree": 0, "too_close_to_tell": 1}}, "rev-vdW-DF2 against r²SCAN+rVV10": {"on_each_member's_sign": {"agree": 5, "disagree": 0}, "on_each_pair's_order": {"agree": 9, "disagree": 0, "too_close_to_tell": 1}, "mean_difference": 0.308, "mean_absolute_difference_as_percent_of_the_mean_size": 14.0, "mean_absolute_difference_in_changes_between_members_as_percent_of_their_mean_size": 8.7}, "vdW-DF2 against r²SCAN+rVV10": {"on_each_member's_sign": {"agree": 4, "disagree": 0}, "on_each_pair's_order": {"agree": 5, "disagree": 0, "too_close_to_tell": 1}, "mean_difference": 0.802, "mean_absolute_difference_as_percent_of_the_mean_size": 40.9, "mean_absolute_difference_in_changes_between_members_as_percent_of_their_mean_size": 37.1}}}]}